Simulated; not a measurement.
{"reaction": "NbI5 + Zn(C2H5)2 → Nb(C2H5)I4 + Zn(C2H5)I", "what": "Exchange of ligands in the gas: I on Nb changes places with C2H5 on the Zn of Zn(C2H5)2.", "about": "One reaction of two uncharged molecules in the gas. The first is a precursor for atomic layer or chemical vapour deposition, a fragment of one or the product of its earlier exchanges, and the other a co-reactant, etchant, by-product or radical that it may meet. Such reactions run where doses overlap, and are only analogues of those on a surface. The reaction was listed by rule, so the same pair may react faster in another way, and its molecules may never have been made. Each is taken as a monomer, though some, such as BH3 and many of Al's, dimerise. Formulas show which atoms are joined, and no multiple bonds.", "method": {"program": "PySCF 2.15.1, in Gaussian basis sets with density fitting. Elements beyond Kr have scalar-relativistic core potentials, and lighter ones no relativity.", "search": "The learned potential OrbMol-v2 searched each molecule's shapes, conformers and spins. It sought the path from random guesses with the bonds half made, and by drawing the free molecules together, and followed each saddle down on both sides. Isomers of one complex are taken to interconvert freely.", "structures": "The lowest few forms of each molecule and the lowest path's saddles were relaxed in ωB97X-D3(BJ), in def2-TZVP with def2-SVP on C and H. So were that path's intermediates, and the reactants' complex and the deepest one where the potential binds them by over 34 kJ/mol, in one whole spin. That functional also gave the harmonic vibrations (by finite differences), the dipoles, the Mayer bond orders and the Hirshfeld charges, whose free atoms are spherical, spin-restricted Hartree–Fock ones.", "energies": "Single points on those structures in def2-TZVPD, with no counterpoise correction. ωB97M-V is the main method, and each molecule has the spin that is lowest in it. Open shells are unrestricted, and so is a singlet saddle, pair's complex or molecule with a partly filled d shell, where ωB97X-D3(BJ) finds that lower. Those states were tested for stability only in that functional, from which the others start. The d⁰ molecules of Cr, Ru and Os were tested too, unless a doubt says otherwise, but are taken as open shells only where all four functionals prefer that by 8 kJ/mol or more, since exact exchange favours it. Other singlet molecules are restricted and untested. r²SCAN has no exact exchange, and usually puts barriers too low. Spin–orbit coupling is left out, but for the levels of free O, OH and halogen atoms, which are from separate first-order PBE0 runs in our DFT code.", "CCSD(T)": "On restricted Hartree–Fock orbitals with a frozen core, in def2-TZVPP, plus MP2's change on going to def2-QZVPP. It isn't extrapolated to a complete basis. Transition metals' outer s and p shells, and the d shells of Ga to Br and In to I, are correlated in these valence bases with no counterpoise correction, which overbinds their saddles and complexes (by up to 26 kJ/mol, or 39%, in a few tests in MP2).", "thermal_terms": "Ideal gases at 1 bar, of rigid rotors with unscaled harmonic vibrations, each in one conformer. The entropy of modes under about 100 cm⁻¹ is damped by Grimme's formula. All the methods share these terms.", "rates": "Transition-state theory from the free reactants over each saddle, with Eckart's tunnelling. That is in series with their meeting, as hard spheres 5 Å across, and with the products' parting, by detailed balance with such a meeting (or for a single product, with its falling apart at kT/h). They're forward rates, in the limit of high pressure, with any complex in a steady state. An error of 10 kJ/mol changes one eightfold at 300 °C. The shared entropies' error can be tenfold too, and isn't in the spread."}, "known_errors": ["Against measurements on small molecules, ωB97M-V missed three of our five marks. Its reaction enthalpies are off by 7 kJ/mol on average (8%) in 27 cases with no transition metal, which passed, and by 20 (24%) in 14 with one, which missed. Its 16 rates of abstraction are off threefold on average, which passed. Its 12 other rates are off twentyfold, and their changes between like cases by 106%, which missed. The worst are its only two of transition metals: Ti(NMe2)4 with NH3 is ten million times too slow, for no known reason, and Fe(CO)4 with H2, which changes spin, 20,000 times too fast. Its 20 activation energies are off by 7 kJ/mol (42%), which missed. In that order CCSD(T), which lacks that Ti case, is off by 6%, 16%, elevenfold, eightfold and 21%. Four more cases have no calculated rate. Nearly all the rates are of silanes and germanes, and none is of Mo, W, Ru, Rh or Ir, nor of an exchange between centres, a silylation, an addition to an oxo or a transfer of O.", "In 47 random cases with a rate, most of them small, a separate search from other random starts gave one over ten times higher in 1 (2%), by 300,000 times, and over ten times lower in 2.", "DFT refines only the potential's lowest saddle for a stage, unless that fails. "], "molecules": {"NbI5": {"spin": "singlet", "reacting_bonds": ["Nb–I 2.60 Å, order 1.27"], "charges_e": ["Nb +0.46"], "dipole_D": 0.14, "symmetry_number": 6}, "Zn(C2H5)2": {"spin": "singlet", "reacting_bonds": ["Zn–C 1.96 Å, order 0.97"], "charges_e": ["Zn +0.48"], "dipole_D": 0.13, "symmetry_number": 2}, "Nb(C2H5)I4": {"spin": "singlet", "reacting_bonds": ["Nb–C 2.15 Å, order 1.09"], "charges_e": ["Nb +0.54"], "dipole_D": 1.38, "symmetry_number": 1}, "Zn(C2H5)I": {"spin": "singlet", "reacting_bonds": ["Zn–I 2.42 Å, order 1.10"], "charges_e": ["Zn +0.45"], "dipole_D": 2.2, "symmetry_number": 1}}, "reaction_enthalpy_at_298_K_kJ_mol": {"ωB97M-V": -81.4, "PW6B95-D3(BJ)": -65.2, "PBE0-D3(BJ)": -68.3, "r²SCAN-D4": -65.3, "CCSD(T)": -63.6, "range": "17.8 kJ/mol, 26% of their mean size", "signs": "agree"}, "of_which_zero_point_kJ_mol": 2.9, "reaction_entropy_at_298_K_J_mol_K": 1.3, "ωB97M-V_reaction_free_energy_at_1_bar_kJ_mol": {"100 °C": -82.2, "200 °C": -82.8, "300 °C": -83.5, "400 °C": -84.2}, "paths": [{"whole_spin": "singlet", "tries": 80, "path": "The lowest found. A lower one may exist.", "stages": [{"no_saddle_in_DFT": "On the potential the free reactants can fall together into the products' complex with no barrier. ωB97X-D3(BJ) single points at 20 places on that approach, from +11 to -134 kJ/mol over those molecules in their lowest spins, rise by 5 kJ/mol, so there may be a barrier of up to about that, but a search from their top found no saddle of this reaction."}], "lowest_complexes_found": [{"what": "the products' complex", "enthalpy_over_the_free_reactants_at_298_K_kJ_mol": {"ωB97M-V": -136.2, "PW6B95-D3(BJ)": -135.9, "PBE0-D3(BJ)": -127.8, "r²SCAN-D4": -106.7, "range": "29.5 kJ/mol, 23% of their mean size", "signs": "agree"}, "entropy_at_298_K_J_mol_K": -178.6, "parting": ["Nb–I 2.86 Å, order 0.80", "Zn–C 4.37 Å, order 0.00"], "forming": ["Nb–C 2.06 Å, order 1.21", "Zn–I 2.65 Å, order 0.46"], "other_bonds_between_the_two": ["Nb–H 2.32 Å, order 0.15", "Nb–H 2.34 Å, order 0.15", "I–Zn 2.72 Å, order 0.38", "I–Zn 2.70 Å, order 0.39"], "charge_on_the_first_reactants_atoms_e": -0.05}]}], "rates": {"no_saddle": "The methods enter only by the reaction's free energy, so their agreement says nothing of the rate's error.", "°C": [100, 200, 300, 400], "log10_rate_constant_cm3_per_molecule_and_s": {"hard spheres": [-9.7, -9.6, -9.6, -9.5]}, "ωB97M-V_log10_chance_per_collision": [0.0, 0.0, 0.0, 0.0], "ωB97M-V_limited_at_300_°C_by": "the reactants' meeting, so this is only a ceiling, and the need to line up can make the real rate far lower"}, "doubts": ["Some of these results are doubtful; see the notes after them."], "notes_on_the_results": {"doubts": ["A stage of the singlet path has no saddle in DFT, and its rate takes that stage to be no bottleneck."]}, "run_times": ["search over shapes, conformers and spins, with the learned potential OrbMol-v2, 4 runs (6 to 15 atoms): 17 to 63 s each on 4 vCPUs (AMD EPYC).", "ωB97X-D3(BJ) relaxations and vibrations, and single points in four functionals, in PySCF, 3 runs (6 to 15 atoms): 303 to 2,190 s each on 8 vCPUs (AMD EPYC).", "ωB97X-D3(BJ) relaxations and vibrations, and single points in four functionals, in PySCF (9 atoms): 239 s on 4 vCPUs (AMD EPYC).", "search for a reaction's path, with the learned potential OrbMol-v2 (21 atoms): 683 s on 16 vCPUs (AMD EPYC).", "ωB97X-D3(BJ) single points along a path, and a saddle search from its top, in PySCF (21 atoms): 10,522 s on 32 vCPUs (AMD EPYC).", "ωB97X-D3(BJ) relaxation of a complex, its vibrations, and single points in four functionals, in PySCF (21 atoms): 4,893 s on 32 vCPUs (AMD EPYC).", "CCSD(T) in a triple-zeta basis, and MP2 in that and a quadruple-zeta one, in PySCF, 2 runs (6 to 12 atoms): 2,899 to 9,634 s each on 32 vCPUs (AMD EPYC).", "CCSD(T) in a triple-zeta basis, and MP2 in that and a quadruple-zeta one, in PySCF, 2 runs (9 to 15 atoms): 576 to 1,568 s each on 16 vCPUs (AMD EPYC)."]}